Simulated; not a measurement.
{"solid": "Ni", "about": "An element, for the thermochemistry of conductors' atomic layer deposition. It was relaxed from a database's structure, with no shaking. No other forms were searched, so this needn't be the lowest or the usual one.", "method": "Plane-wave PAW DFT, with no Hubbard U or spin–orbit coupling. rev-vdW-DF2 made the structures, and the other functionals are single points on those. Each energy had a search for lower electronic states, and is extrapolated to no smearing. optB88-vdW is close kin to rev-vdW-DF2, so their agreement shows little, and RPBE has no dispersion, which leaves layered and molecular crystals strained or unbound. Every functional's thermal terms come from rev-vdW-DF2's harmonic phonons (by phonopy), at a fixed volume, with no electronic, magnetic or configurational entropy. Melting, sublimation and other changes of phase are ignored.", "in_rev-vdW-DF2": {"space_group": "Fm-3m (225)", "volume_in_Å³_an_atom": 10.69, "shortest_distances_in_Å": {"Ni–Ni": 2.473}, "structure": {"cell": {"a_Å": 2.473, "b_Å": 2.473, "c_Å": 2.473, "alpha": 60.0, "beta": 60.0, "gamma": 60.0}, "fractional_positions": "Ni 0.0000 0.0000 0.0000"}, "phonons": {"atoms_in_the_supercell": 90, "highest_in_cm⁻¹_with_no_LO–TO_splitting": 301, "zero_point_energy_in_eV_an_atom": 0.038, "entropy_at_298_K_in_J/K_a_mole_of_formula_units": 27.3}}, "moments_in_μB": {"rev-vdW-DF2": {"largest_on_an_atom": 0.62, "net_a_formula_unit": 0.62}, "r²SCAN+rVV10": {"largest_on_an_atom": 0.75, "net_a_formula_unit": 0.75}, "optB88-vdW": {"largest_on_an_atom": 0.61, "net_a_formula_unit": 0.61}, "RPBE": {"largest_on_an_atom": 0.64, "net_a_formula_unit": 0.64}}, "relaxed_in_each_other_functional": {"r²SCAN+rVV10": {"volume_changes_by_percent": -2.7}, "optB88-vdW": {"volume_changes_by_percent": 1.5}, "RPBE": {"volume_changes_by_percent": 4.9}}, "doubts": ["Only collinear magnetic orders that fit this cell were searched."], "run_times": ["rev-vdW-DF2 relaxation of a crystal (1 atoms): 4 s on 16 vCPUs (AMD EPYC).", "rev-vdW-DF2 single point, with a search for lower electronic states (1 atoms): 8 s on 16 vCPUs (AMD EPYC).", "r²SCAN+rVV10 single point, with a search for lower electronic states (1 atoms): 6 s on 16 vCPUs (AMD EPYC).", "optB88-vdW single point, with a search for lower electronic states (1 atoms): 8 s on 16 vCPUs (AMD EPYC).", "RPBE single point, with a search for lower electronic states (1 atoms): 6 s on 16 vCPUs (AMD EPYC).", "a run of the DFT code that needed more memory: 382 s on 16 vCPUs (AMD EPYC).", "rev-vdW-DF2 forces for phonopy's finite displacements, in the DFT code (90 atoms): 333 s on 32 vCPUs (AMD EPYC).", "r²SCAN+rVV10 relaxation of a crystal (1 atoms): 5 s on 16 vCPUs (AMD EPYC).", "optB88-vdW relaxation of a crystal (1 atoms): 5 s on 16 vCPUs (AMD EPYC).", "RPBE relaxation of a crystal (1 atoms): 4 s on 16 vCPUs (AMD EPYC)."]}